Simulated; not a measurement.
{"series": "Adsorption of the radicals CH3, NH2, OH and F on bare α-MoO₃(010)", "what_changes": "the element", "about": "These values are gathered from the members' own records, and the series may have further members that aren't given here. A pair of members is compared in the methods that have both. The methods disagree on it if two put it in opposite orders, each by more than any stated margin, and it's otherwise too close to tell if one is within that margin. Signs are counted likewise. A percentage is null where the mean size is within the margin. Agreement between methods doesn't show that they're right.", "quantities": [{"quantity": "adsorption energy, in eV", "methods_and_checks": ["Plane-wave PAW DFT, with one adsorbate in a periodic slab's cell. A learned potential proposed the poses, r²SCAN+rVV10 relaxed the best, and the other functionals took its lowest structure, which they relaxed again on metals and left as it was elsewhere, so another form may be lower in them. Each value is for the lowest structure found in which the adsorbate stays whole, counted from the clean slab and the free adsorbate, and is negative for binding. A member that reacted in every start, or in effect in its lowest structure, is missing. Reactions weren't searched for and no barrier was calculated, so a member with no remark on a lower product may be only metastable too. Members can also differ in their cell, as each one's coverage shows, and unlike surfaces in their slab's thickness and in how fully they're ended."], "members": [{"member": "NH2", "note": "0.8 per nm²; N bonded to the surface's Mo at 2.08 Å; its class is unchecked against measurements", "r²SCAN+rVV10": -1.06, "rev-vdW-DF2": -1.26, "RPBE-D3": -0.76, "HSE06-D3": -1.05, "ωB97M-V": -0.7}, {"member": "OH", "note": "0.8 per nm²; no bond to the surface; its class is unchecked against measurements", "r²SCAN+rVV10": -0.3, "rev-vdW-DF2": -0.22, "RPBE-D3": -0.18, "HSE06-D3": -0.17, "ωB97M-V": -0.25}, {"member": "F", "note": "0.8 per nm²; F bonded to the surface's Mo at 1.98 Å, reaching below the outermost atoms; its class is unchecked against measurements", "r²SCAN+rVV10": -0.88, "rev-vdW-DF2": -0.99, "RPBE-D3": -0.6, "HSE06-D3": -0.37, "ωB97M-V": -0.42}], "agreement": {"margin": 0.05, "all methods": {"on_each_member's_sign": {"agree": 3, "disagree": 0}, "on_each_pair's_order": {"agree": 3, "disagree": 0}}, "rev-vdW-DF2 against r²SCAN+rVV10": {"on_each_member's_sign": {"agree": 3, "disagree": 0}, "on_each_pair's_order": {"agree": 3, "disagree": 0}, "mean_difference": -0.0767, "mean_absolute_difference_as_percent_of_the_mean_size": 17.4, "mean_absolute_difference_in_changes_between_members_as_percent_of_their_mean_size": 36.8}, "RPBE-D3 against r²SCAN+rVV10": {"on_each_member's_sign": {"agree": 3, "disagree": 0}, "on_each_pair's_order": {"agree": 3, "disagree": 0}, "mean_difference": 0.233, "mean_absolute_difference_as_percent_of_the_mean_size": 31.2, "mean_absolute_difference_in_changes_between_members_as_percent_of_their_mean_size": 23.7}, "HSE06-D3 against r²SCAN+rVV10": {"on_each_member's_sign": {"agree": 3, "disagree": 0}, "on_each_pair's_order": {"agree": 3, "disagree": 0}, "mean_difference": 0.217, "mean_absolute_difference_as_percent_of_the_mean_size": 29.0, "mean_absolute_difference_in_changes_between_members_as_percent_of_their_mean_size": 65.8}, "ωB97M-V against r²SCAN+rVV10": {"on_each_member's_sign": {"agree": 3, "disagree": 0}, "on_each_pair's_order": {"agree": 3, "disagree": 0}, "mean_difference": 0.29, "mean_absolute_difference_as_percent_of_the_mean_size": 38.8, "mean_absolute_difference_in_changes_between_members_as_percent_of_their_mean_size": 53.9}}}]}